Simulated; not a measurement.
{"subject": "Diffusion of Cl in place of Si, with one Si vacancy, along the coincidence interface of tetragonal MoSi2(110) with β-Si3N4(0001)", "series": ["Vacancies, alone or with a guest, diffusing along the coincidence interface of tetragonal MoSi2(110) with β-Si3N4(0001), in which the moving element changes", "Diffusion of Cl in place of Si, with one Si vacancy, along interfaces of MoSi2 (C11b), in which the liner or cap changes"], "method": "Plane-wave PAW r²SCAN, at a cutoff of 510 eV, with no spin–orbit coupling, zero-point energy, tunnelling or entropy. The periodic cell has 110 sites and one defect, 7.8 Å from its images. Its size is fixed, as are the atoms at its second interface, 13.6 Å away through the MoSi2 and 12.1 Å on the other side. The perfect crystal's cell has 81 sites, and meshes that are about as dense. The perfect crystal's lowest form was also relaxed in r²SCAN in a cell of 432 sites. That changes its lowest energy by -0.29 eV in r²SCAN, -0.27 eV in PBEsol and -0.32 eV in RPBE, and the segregation energies count from there. The perfect crystal's barriers are still the smaller cell's. A learned potential proposed the defect's forms and the hops between them, some of several atoms at once, from 4.5 Å into the MoSi2, where heights are negative, to 1.0 Å beyond the interface. Any Si site of the Si3N4 in that zone counted as the wire's do. The guest wasn't tried on the other sites of the Si3N4 or inside that, where it may lie lower. An optimiser of ours then relaxed on r²SCAN's forces the forms that might be lowest, and the forms and saddles of the lowest routes, aiming at 0.03 eV/Å, on 6 k-points and with a Gaussian smearing of 0.25 eV. Those runs had no spin. It passed by those of the host's hops that the potential, corrected by the case's DFT results, put about 0.3 eV or more under their route's top. For some lesser hop it found only a path that stays under the route's top, and no saddle. Hops in which atoms pass from site to site in a ring round the cell, or that take an antisite about half its width from the rest of the defect, were left out. Each relaxed hop was traced from end to end, in steps that move no atom by more than about 1 Å, so a short one may have no points but its ends and its top. No frequencies were calculated. Each energy is a single point on 42 k-points, with a search for lower electronic states, extrapolated from a smearing of 0.15 eV. There the program solves a few k-points and interpolates to the rest, and the search's trials take a coarser mesh. The other methods are such single points on r²SCAN's deciding structures, on 42 k-points, scaled to their own volume of MoSi2: PBEsol (480 eV, lengths × 0.9978) and RPBE (480 eV, lengths × 1.0101). Lengths, charges and moments are r²SCAN's. A route is a chain of hops that carries Cl on without end, at least partly along the named direction, and its migration barrier is its highest point over that defect's lowest form. A guest and its vacancy or extra atom travel together, within about half the cell's width, so routes on which they part are left out. Of the host's atoms only Si was sent from site to site, so forms and routes with antisites weren't sought, though any that turned up count. They could raise or lower the barrier. Each migration barrier counts from the lowest state in its own cell, so where the interface binds the mover it can have a higher one than the crystal and still carry more.", "known_errors": "In random cases without a gap, a second search, twice as hard and on another potential, changed the easiest direction's value by 0.03 eV on average (2% of the mean value), and by over 0.1 eV in 4 of 32, and the other direction's by 0.02 eV on average (1% of the mean value), and by over 0.1 eV in 3 of 32. In tests, mostly of metals' grain boundaries, a new search in a cell of about twice the area changed the easiest direction's value by 0.15 eV on average (8% of the mean value), and by over 0.1 eV in 7 of 12, and the other direction's by 0.13 eV on average (6% of the mean value), and by over 0.1 eV in 3 of 11. One ordered boundary or interface at 0 K isn't a real one, which is more disordered and has many routes. In MoSi2 and WSi2 a defect's energy can converge slowly with the cell's size. So a weak binding's sign may differ at a lower coverage. ", "lab_check": "This sort missed its lab check, of activation energies along wires' interfaces. Differences between liners or caps were off by 0.39 eV, or 128% of their measured size. Real liners and caps are often amorphous, and ours are crystals.", "clean_interface": {"method": "r²SCAN", "surface_cells_of_wire_and_partner": [3, 1], "angle_between_their_shortest_lattice_vectors_deg": 29.9, "wire_strain_percent": 0, "partner_principal_strains_percent": [3.1, 2.8], "wire_thickness_A": 13.6, "partner_thickness_A": 12.1, "wire_atoms_in_a_full_layer": 9, "wire_atoms_added_at_the_interface": 0, "wires_outer_layers": [{"atoms": 9, "spacing_from_the_partners_first_layer_A": 2.05}], "pairs_across_the_interface": {"Mo-N": {"shortest_A": 2.8}, "Mo-Si": {"shortest_A": 2.46, "within_3.18_A": {"pairs_per_nm2": 5.6, "mean_A": 2.51}}, "Si-N": {"shortest_A": 1.77, "within_2.18_A": {"pairs_per_nm2": 7.5, "mean_A": 1.89}}, "Si-Si": {"shortest_A": 2.51, "within_2.66_A": {"pairs_per_nm2": 7.5, "mean_A": 2.57}}}, "work_of_parting_one_layer_within_the_wire_J_m2": 3.57, "found_by": "learned potentials' searches over translations and the number of the wire's formula units, with the lowest forms relaxed in r²SCAN. The orientation and termination were chosen, and the interface was kept sharp."}, "in_the_perfect_crystal": [{"defect": "Cl in place of Si, with one Si vacancy", "searched": {"PET-MAD": {"starts": 42, "forms": 12, "paths": 19}, "r²SCAN": {"forms": 3, "paths": 2}}, "forms": [{"form": "A", "Cl": {"neighbours_A": {"Mo": [2.43, 2.43, 2.43, 2.43]}, "next_atom_beyond_those_A": 3.02, "Voronoi_volume_A3": 16.5, "from_the_nearest_Si_site_A": 0.59, "Bader_charge_e": -0.71}, "emptiest_Si_site_before_it_was_emptied": {"neighbours_A": {"Si": [2.58, 2.63, 2.63, 2.63, 2.63, 3.2, 3.2, 3.2, 3.2], "Mo": [2.6, 2.6, 2.6, 2.6, 2.62]}, "next_atom_beyond_those_A": 4.11, "Voronoi_volume_A3": 13.4}, "nearest_atom_to_that_site_now_A": 1.98, "Cl_to_that_A": 1.98, "over_the_lowest_form_eV": {"r²SCAN": 0.0}}, {"form": "B", "Cl": {"neighbours_A": {"Mo": [2.41, 2.49, 2.68, 2.69, 3.11], "Si": [2.66, 2.67, 2.84, 2.93, 3.0, 3.0]}, "next_atom_beyond_those_A": 3.44, "Voronoi_volume_A3": 16.1, "from_the_nearest_Si_site_A": 0.42, "Bader_charge_e": -0.68}, "emptiest_Si_site_before_it_was_emptied": {"neighbours_A": {"Si": [2.58, 2.63, 2.63, 2.63, 2.63, 3.2, 3.2, 3.2, 3.2], "Mo": [2.6, 2.6, 2.6, 2.6, 2.62]}, "next_atom_beyond_those_A": 4.11, "Voronoi_volume_A3": 13.4}, "nearest_atom_to_that_site_now_A": 2.21, "Cl_to_that_A": 2.21, "over_the_lowest_form_eV": {"r²SCAN": 0.45}}, {"form": "C", "Cl": {"neighbours_A": {"Mo": [2.54, 2.54, 2.56, 2.56, 2.69], "Si": [2.64, 2.74, 2.74, 2.8, 2.8]}, "next_atom_beyond_those_A": 3.23, "Voronoi_volume_A3": 14.2, "from_the_nearest_Si_site_A": 0.08, "Bader_charge_e": -0.72}, "emptiest_Si_site_before_it_was_emptied": {"neighbours_A": {"Si": [2.58, 2.63, 2.63, 2.63, 2.63, 3.2, 3.2, 3.2, 3.2], "Mo": [2.6, 2.6, 2.6, 2.6, 2.62]}, "next_atom_beyond_those_A": 4.11, "Voronoi_volume_A3": 13.4}, "nearest_atom_to_that_site_now_A": 2.45, "Cl_to_that_A": 3.15, "over_the_lowest_form_eV": {"r²SCAN": 0.92}}], "main_hops": [{"hop": 1, "between_forms": ["B", "B"], "atoms_that_move_A": [["Cl", 1.8]], "Cl_at_the_top": {"neighbours_A": {"Mo": [2.32, 2.32], "Si": [2.71, 2.72, 2.73, 2.73]}, "next_atom_beyond_those_A": 3.25, "Voronoi_volume_A3": 17.3, "Bader_charge_e": -0.69}, "top_over_its_two_ends_eV": {"r²SCAN": [0.76, 0.76]}, "top_over_the_lowest_form_eV": {"r²SCAN": 1.21}}, {"hop": 2, "between_forms": ["B", "C"], "atoms_that_move_A": [["Si", 2.57]], "Si_at_the_top": {"neighbours_A": {"Si": [2.33, 2.4], "Mo": [2.37, 2.44, 2.67], "Cl": [2.88]}, "next_atom_beyond_those_A": 3.09, "Voronoi_volume_A3": 16.4, "Bader_charge_e": 0.0}, "top_over_its_two_ends_eV": {"r²SCAN": [1.07, 0.61]}, "top_over_the_lowest_form_eV": {"r²SCAN": 1.52}}], "lowest_route_in_any_direction": {"hops_in_a_repeat": 10, "repeat_A": 4.53, "highest_hop": 2, "migration_barrier_eV": {"r²SCAN": 1.52, "PBEsol": 1.41, "RPBE": 1.37}}}], "at_the_interface": [{"defect": "Cl in place of Si, with one Si vacancy", "searched": {"PET-MAD": {"starts": 164, "forms": 180, "paths": 576}, "r²SCAN": {"forms": 60, "paths": 45, "further_tops_looked_at": 63}}, "forms": [{"form": "A", "Cl": {"height_A": -0.46, "neighbours_A": {"Mo": [2.5, 2.51, 2.51]}, "next_atom_beyond_those_A": 3.01, "Voronoi_volume_A3": 18.9, "from_the_nearest_Si_site_A": 0.85, "Bader_charge_e": -0.66}, "emptiest_Si_site_before_it_was_emptied": {"height_A": -1.25, "neighbours_A": {"Si": [2.49, 2.5, 2.58, 2.73], "Mo": [2.53, 2.59, 2.65, 2.65]}, "next_atom_beyond_those_A": 3.05, "Voronoi_volume_A3": 15.3}, "nearest_atom_to_that_site_now_A": 1.64, "Cl_to_that_A": 4.43, "host_atoms_well_off_their_sites": 2, "over_the_lowest_form_eV": {"r²SCAN": 0.0}}, {"form": "B", "Cl": {"height_A": -0.98, "neighbours_A": {"Mo": [2.52, 2.56, 2.57, 2.75], "Si": [2.67, 2.78, 2.83, 2.91], "N": [3.14]}, "next_atom_beyond_those_A": 3.23, "Voronoi_volume_A3": 16.8, "from_the_nearest_Si_site_A": 0.31, "Bader_charge_e": -0.68}, "emptiest_Si_site_before_it_was_emptied": {"height_A": -3.34, "neighbours_A": {"Mo": [2.56, 2.6, 2.61, 2.62, 2.64], "Si": [2.59, 2.62, 2.62, 2.64, 2.98, 3.01, 3.05, 3.21, 3.22]}, "next_atom_beyond_those_A": 4.01, "Voronoi_volume_A3": 13.7}, "nearest_atom_to_that_site_now_A": 2.31, "Cl_to_that_A": 3.22, "over_the_lowest_form_eV": {"r²SCAN": 1.7}}, {"form": "C", "Cl": {"height_A": -3.24, "neighbours_A": {"Mo": [2.37, 2.54, 2.54, 2.57, 2.83], "Si": [2.72, 2.79, 2.81, 2.82, 3.03, 3.03]}, "next_atom_beyond_those_A": 3.28, "Voronoi_volume_A3": 14.7, "from_the_nearest_Si_site_A": 0.18, "Bader_charge_e": -0.7, "moment_muB": 0.0}, "emptiest_Si_site_before_it_was_emptied": {"height_A": -1.24, "neighbours_A": {"Si": [2.48, 2.53, 2.54, 2.77, 2.98], "Mo": [2.54, 2.55, 2.58, 2.73]}, "next_atom_beyond_those_A": 3.16, "Voronoi_volume_A3": 15.1}, "nearest_atom_to_that_site_now_A": 1.64, "Cl_to_that_A": 2.82, "host_atoms_well_off_their_sites": 1, "over_the_lowest_form_eV": {"r²SCAN": 2.06}}, {"form": "D", "Cl": {"height_A": -3.19, "neighbours_A": {"Mo": [2.41, 2.49, 2.6, 2.63, 2.79], "Si": [2.71, 2.71, 2.84, 2.86, 2.99, 3.04]}, "next_atom_beyond_those_A": 3.26, "Voronoi_volume_A3": 14.7, "from_the_nearest_Si_site_A": 0.22, "Bader_charge_e": -0.7, "moment_muB": 0.01}, "emptiest_Si_site_before_it_was_emptied": {"height_A": -1.25, "neighbours_A": {"Si": [2.49, 2.5, 2.58, 2.73], "Mo": [2.53, 2.59, 2.65, 2.65]}, "next_atom_beyond_those_A": 3.05, "Voronoi_volume_A3": 15.3}, "nearest_atom_to_that_site_now_A": 1.62, "Cl_to_that_A": 2.83, "host_atoms_well_off_their_sites": 1, "over_the_lowest_form_eV": {"r²SCAN": 2.21}}, {"form": "E", "Cl": {"height_A": -3.29, "neighbours_A": {"Mo": [2.41, 2.53, 2.57, 2.6, 2.75], "Si": [2.74, 2.76, 2.79, 2.8]}, "next_atom_beyond_those_A": 3.13, "Voronoi_volume_A3": 14.9, "from_the_nearest_Si_site_A": 0.13, "Bader_charge_e": -0.71, "moment_muB": 0.0}, "emptiest_Si_site_before_it_was_emptied": {"height_A": -1.25, "neighbours_A": {"Si": [2.49, 2.5, 2.58, 2.73], "Mo": [2.53, 2.59, 2.65, 2.65]}, "next_atom_beyond_those_A": 3.05, "Voronoi_volume_A3": 15.3}, "nearest_atom_to_that_site_now_A": 1.75, "Cl_to_that_A": 3.11, "host_atoms_well_off_their_sites": 2, "over_the_lowest_form_eV": {"r²SCAN": 2.31}}], "main_hops": [{"hop": 1, "between_forms": ["C", "E"], "atoms_that_move_A": [["Si", 1.91], ["Si", 1.83], ["Si", 0.84]], "Si_at_the_top": {"height_A": -0.33, "neighbours_A": {"N": [1.79]}, "next_atom_beyond_those_A": 2.41, "Voronoi_volume_A3": 17.0, "Bader_charge_e": 0.66}, "top_over_its_two_ends_eV": {"r²SCAN": [1.04, 0.79]}, "top_over_the_lowest_form_eV": {"r²SCAN": 3.11}}, {"hop": 2, "between_forms": ["B", "D"], "atoms_that_move_A": [["Cl", 3.0], ["Si", 1.28]], "Cl_at_the_top": {"height_A": -2.64, "neighbours_A": {"Si": [2.3, 2.71], "Mo": [2.36, 2.43, 2.52]}, "next_atom_beyond_those_A": 3.17, "Voronoi_volume_A3": 17.3, "Bader_charge_e": -0.81}, "top_over_its_two_ends_eV": {"r²SCAN": [1.43, 0.92]}, "top_over_the_lowest_form_eV": {"r²SCAN": 3.13}}], "lowest_route_along_[-111]": {"hops_in_a_repeat": 27, "repeat_A": {"[-111]": 6.79, "the normal to [-111]": 3.92}, "highest_hop": 2, "migration_barrier_eV": {"r²SCAN": 3.13, "PBEsol": 2.97, "RPBE": 2.79}}, "lowest_route_along_the_normal_to_[-111]": {"hops_in_a_repeat": 27, "repeat_A": {"[-111]": 6.79, "the normal to [-111]": 3.92}, "highest_hop": 2, "migration_barrier_eV": {"r²SCAN": 3.13, "PBEsol": 2.97, "RPBE": 2.79}}}], "result": {"in the perfect crystal": {"migration_barrier_eV": {"r²SCAN": 1.52, "PBEsol": 1.41, "RPBE": 1.37}}, "along [-111]": {"migration_barrier_eV": {"r²SCAN": 3.13, "PBEsol": 2.97, "RPBE": 2.79}}, "along the normal to [-111]": {"migration_barrier_eV": {"r²SCAN": 3.13, "PBEsol": 2.97, "RPBE": 2.79}}, "segregation_energy_eV_negative_if_bound": {"r²SCAN": -2.43, "PBEsol": -2.06, "RPBE": -2.14}, "easiest_top_over_the_lowest_state_in_the_perfect_crystal_eV": {"r²SCAN": 0.7, "PBEsol": 0.91, "RPBE": 0.65}, "easiest_direction_less_the_perfect_crystal_eV": {"r²SCAN": 1.61, "PBEsol": 1.56, "RPBE": 1.42}, "agreement": "The methods agree on the sign. In r²SCAN, PBEsol and RPBE the migration barrier is higher along the interface. They span 0.19 eV, or 12% of the largest.", "with_the_segregation_energy_counted": {"about": "That difference plus the segregation energy is the change in the activation energy of the flux that this defect carries, while it's dilute and in equilibrium with the perfect crystal. A strongly bound one soon fills its sites, and then gains less. Another defect may carry more.", "easiest_direction_less_the_perfect_crystal_eV": {"r²SCAN": -0.82, "PBEsol": -0.5, "RPBE": -0.72}, "agreement": "The methods agree on the sign. In r²SCAN, PBEsol and RPBE that flux has a lower activation energy along the interface. They span 0.32 eV, or 39% of the largest."}, "log10_rates": {"about": "The common logarithm of (kT/h) exp(−E/kT), per second, with that migration barrier as E. The prefactor is assumed, and entropies and correlation are left out, so it may be off by a few powers of ten. It's for a defect that is already there.", "at_100_C": {"easiest direction": {"r²SCAN": -29.4, "PBEsol": -27.2, "RPBE": -24.8, "spread": 4.6}, "perfect crystal": {"r²SCAN": -7.6, "PBEsol": -6.2, "RPBE": -5.6, "spread": 2.0}}, "at_400_C": {"easiest direction": {"r²SCAN": -10.3, "PBEsol": -9.1, "RPBE": -7.7, "spread": 2.6}, "perfect crystal": {"r²SCAN": 1.8, "PBEsol": 2.6, "RPBE": 2.9, "spread": 1.1}}}}, "structures": {"of": "Cl in place of Si, with one Si vacancy, at the interface, relaxed in r²SCAN", "cell_A": [[6.7653, 3.9183, 0.0], [-6.7868, 3.9183, 0.0], [-1.0811, -1.0037, 25.6823]], "interface_at_z_A": 12.84, "symbols": "Mo Mo Mo N N N N N N N N Si Si Si Si Si Si Si Si Si Si Si Si Mo Mo Mo Mo Mo Mo Mo Mo Mo Mo Mo Mo Mo Mo Mo N N N N N N N N N N N N N N N N N N N N N N N N Si Si Si Si Si Si Si Si Si Si Si Si Si Si Si Si Si Si Si Si Si Si Si Si Si Si Si Si Si Si Si Si Si Si Si Si Si Si Si Si Si Si Si Si Si Si Cl", "lowest_form_A": [[5.3, 3.44, 0.5], [-3.77, 3.5, 0.37], [0.75, 3.45, 0.59], [2.17, 3.88, 22.61], [-4.62, 2.76, 22.4], [-0.24, 2.46, 22.42], [4.63, 2.5, 22.41], [-2.33, 3.89, 23.9], [-2.3, 1.15, 23.78], [0.05, 5.4, 23.95], [2.05, 1.28, 23.81], [0.76, 0.9, 0.51], [-2.58, 1.0, 25.52], [-1.41, 4.76, 0.24], [1.74, 1.27, 25.55], [3.09, 4.74, 0.55], [0.94, 5.97, 0.06], [1.09, 5.27, 22.54], [1.5, 2.25, 22.48], [3.91, 4.12, 22.48], [-1.15, 2.48, 23.9], [-1.73, 5.63, 23.9], [-4.08, 3.58, 23.82], [-0.36, 5.37, 2.71], [-2.61, 1.47, 2.74], [1.91, 1.45, 2.73], [0.8, 3.38, 4.96], [5.31, 3.38, 4.95], [-3.72, 3.39, 4.95], [1.95, 1.4, 7.18], [-0.32, 5.31, 7.18], [-2.57, 1.4, 7.18], [-3.7, 3.28, 9.46], [0.87, 3.31, 9.46], [5.34, 3.34, 9.32], [-2.32, 1.11, 11.56], [1.84, 1.36, 11.6], [-0.23, 5.53, 11.63], [2.08, 3.99, 13.84], [-4.59, 2.85, 13.83], [-0.34, 2.66, 13.9], [4.43, 2.52, 13.88], [-2.41, 3.97, 15.18], [-2.35, 1.08, 15.32], [0.06, 5.47, 15.29], [1.85, 1.44, 15.3], [2.12, 3.94, 16.68], [-4.65, 2.9, 16.69], [-0.36, 2.51, 16.72], [-2.17, 6.42, 16.72], [-2.39, 3.92, 18.14], [-2.36, 1.04, 18.17], [0.1, 5.37, 18.16], [1.9, 1.43, 18.15], [2.15, 3.9, 19.62], [-4.65, 2.86, 19.56], [-0.33, 2.46, 19.58], [4.65, 2.48, 19.59], [-2.36, 3.89, 21.06], [-2.34, 1.03, 21.02], [0.12, 5.32, 21.06], [1.95, 1.4, 21.01], [-4.86, 2.77, 2.65], [-0.36, 0.14, 2.65], [-0.36, 2.76, 2.7], [-2.62, 4.07, 2.57], [4.17, 2.74, 2.65], [1.91, 4.07, 2.7], [3.06, 4.7, 4.92], [0.78, 5.99, 4.93], [0.82, 0.78, 4.91], [-1.46, 2.08, 4.96], [-1.46, 4.7, 4.9], [3.06, 2.08, 4.93], [4.2, 2.71, 7.2], [1.94, 4.0, 7.22], [-4.81, 2.71, 7.21], [-0.31, 0.1, 7.17], [-0.29, 2.71, 7.21], [-2.58, 4.01, 7.24], [-1.42, 4.66, 9.57], [3.14, 1.97, 9.52], [3.11, 4.61, 9.5], [0.8, 5.94, 9.4], [0.84, 0.71, 9.39], [-1.4, 2.06, 9.41], [-1.01, 3.3, 12.38], [4.15, 1.71, 12.3], [2.04, 3.99, 11.81], [-3.69, 3.04, 12.27], [1.01, 5.43, 13.82], [1.39, 2.32, 13.86], [3.87, 4.21, 13.86], [-1.36, 2.54, 15.28], [-1.7, 5.59, 15.25], [-4.16, 3.77, 15.24], [1.08, 5.38, 16.71], [1.39, 2.32, 16.73], [3.89, 4.12, 16.73], [-1.34, 2.49, 18.16], [-1.66, 5.54, 18.14], [-4.15, 3.74, 18.13], [1.1, 5.33, 19.61], [1.43, 2.28, 19.6], [3.91, 4.09, 19.6], [-1.3, 2.46, 21.04], [-1.64, 5.52, 21.02], [-4.12, 3.69, 21.0], [-0.18, 0.08, 12.38]], "top_of_the_easiest_route_A": [[5.3, 3.44, 0.5], [-3.77, 3.5, 0.37], [0.75, 3.45, 0.59], [2.17, 3.88, 22.61], [-4.62, 2.76, 22.4], [-0.24, 2.46, 22.42], [4.63, 2.5, 22.41], [-2.33, 3.89, 23.9], [-2.3, 1.15, 23.78], [0.05, 5.4, 23.95], [2.05, 1.28, 23.81], [0.76, 0.9, 0.51], [-2.58, 1.0, 25.52], [-1.41, 4.76, 0.24], [1.74, 1.27, 25.55], [3.09, 4.74, 0.55], [0.94, 5.97, 0.06], [1.09, 5.27, 22.54], [1.5, 2.25, 22.48], [3.91, 4.12, 22.48], [-1.15, 2.48, 23.9], [-1.73, 5.63, 23.9], [-4.08, 3.58, 23.82], [-0.37, 5.41, 2.69], [-2.63, 1.51, 2.71], [1.9, 1.48, 2.71], [0.76, 3.45, 4.93], [5.28, 3.44, 4.91], [-3.75, 3.46, 4.91], [1.91, 1.47, 7.14], [-0.38, 5.42, 7.15], [-2.65, 1.47, 7.08], [-3.74, 3.44, 9.36], [0.79, 3.51, 9.38], [5.26, 3.49, 9.34], [-2.54, 1.29, 11.58], [1.8, 1.55, 11.51], [-0.24, 5.49, 11.7], [2.24, 3.91, 13.94], [-4.64, 2.74, 13.91], [-0.11, 2.51, 14.15], [4.73, 2.56, 13.77], [-2.33, 3.89, 15.17], [-2.28, 1.07, 15.36], [0.09, 5.32, 15.35], [2.04, 1.36, 15.36], [2.18, 3.88, 16.72], [-4.59, 2.82, 16.72], [-0.28, 2.45, 16.8], [-2.11, 6.38, 16.69], [-2.34, 3.88, 18.14], [-2.32, 1.0, 18.18], [0.13, 5.33, 18.18], [1.95, 1.38, 18.19], [2.17, 3.87, 19.63], [-4.62, 2.83, 19.58], [-0.3, 2.43, 19.62], [4.67, 2.45, 19.58], [-2.35, 3.88, 21.07], [-2.33, 1.02, 21.02], [0.12, 5.31, 21.07], [1.97, 1.38, 21.03], [-4.88, 2.81, 2.63], [-0.38, 0.18, 2.64], [-0.38, 2.79, 2.68], [-2.64, 4.1, 2.55], [4.15, 2.78, 2.64], [1.9, 4.1, 2.69], [3.02, 4.76, 4.9], [0.75, 6.06, 4.89], [0.78, 0.84, 4.89], [-1.49, 2.15, 4.92], [-1.49, 4.76, 4.88], [3.02, 2.14, 4.9], [4.15, 2.8, 7.13], [1.87, 4.1, 7.17], [-4.87, 2.79, 7.17], [-0.39, 0.22, 7.19], [-0.36, 2.79, 7.18], [-2.62, 4.06, 7.18], [-1.5, 5.04, 9.36], [3.0, 2.16, 9.4], [3.04, 4.72, 9.34], [0.8, 6.09, 9.5], [0.79, 0.83, 9.35], [-0.43, 2.1, 12.56], [4.12, 2.47, 12.0], [1.96, 4.02, 11.85], [-4.93, 3.11, 12.21], [-0.31, 0.06, 11.43], [1.08, 5.25, 13.93], [1.64, 2.22, 13.91], [4.04, 4.23, 13.85], [-1.27, 2.51, 15.38], [-1.65, 5.52, 15.21], [-4.07, 3.67, 15.27], [1.13, 5.31, 16.76], [1.48, 2.25, 16.76], [3.95, 4.07, 16.74], [-1.29, 2.45, 18.2], [-1.63, 5.5, 18.13], [-4.1, 3.69, 18.16], [1.12, 5.3, 19.63], [1.46, 2.25, 19.62], [3.93, 4.06, 19.61], [-1.29, 2.45, 21.04], [-1.64, 5.5, 21.02], [-4.11, 3.68, 21.01], [-1.51, 2.9, 10.2]]}, "run_times": ["search for forms and paths on the learned potential PET-MAD, 3 runs (109 atoms): 52 to 2,426 s each on 16 vCPUs (AMD EPYC, AMD EPYC 9755).", "r²SCAN relaxations of forms, paths and saddles in the DFT code, 29 runs (109 atoms): 9 to 201 s each on one H100.", "force constants on the learned potential PET-MAD, from which DFT's optimiser starts, 17 runs (109 atoms): 25 to 278 s each on 8 vCPUs (AMD EPYC, AMD EPYC 9755, Intel Xeon).", "search for forms and paths on the learned potential PET-MAD, 26 runs (80 to 109 atoms): 2 to 1,052 s each on 8 vCPUs (AMD EPYC, AMD EPYC 9755, Intel Xeon).", "r²SCAN single point, with a search for lower electronic states, in the DFT code, 14 runs (80 to 110 atoms): 231 to 1,201 s each on 8 vCPUs (AMD EPYC, AMD EPYC 9755, Intel Xeon 6975P-C).", "r²SCAN single point, with a search for lower electronic states, in the DFT code, in which at least one calculation stopped for want of memory, 2 runs (109 atoms): 1,257 to 1,513 s each on 8 vCPUs (AMD EPYC 9755).", "r²SCAN single point, with a search for lower electronic states, in the DFT code, 4 runs (109 to 432 atoms): 35 to 69 s each on one H100.", "PBEsol stresses of the perfect crystal, for its lattice, in the DFT code (3 atoms): 20 s on 16 vCPUs (AMD EPYC).", "PBEsol single point, with a search for lower electronic states, in the DFT code, 9 runs (80 to 110 atoms): 141 to 461 s each on 8 vCPUs (AMD EPYC, AMD EPYC 9755, Intel Xeon).", "RPBE stresses of the perfect crystal, for its lattice, in the DFT code (3 atoms): 19 s on 16 vCPUs (AMD EPYC).", "RPBE single point, with a search for lower electronic states, in the DFT code, 9 runs (80 to 110 atoms): 136 to 467 s each on 8 vCPUs (AMD EPYC, AMD EPYC 9755).", "r²SCAN relaxations of forms, paths and saddles in the DFT code, 5 runs (80 atoms): 193 to 1,184 s each on 8 vCPUs (AMD EPYC, AMD EPYC 9755, Intel Xeon, Intel Xeon Platinum 8259CL).", "r²SCAN relaxation (80 atoms): 69 s on 8 vCPUs (AMD EPYC).", "rev-vdW-DF2 stresses of the perfect crystal, for its lattice, in the DFT code (3 atoms): 36 s on 16 vCPUs (Intel Xeon).", "rev-vdW-DF2 single point, with a search for lower electronic states, in the DFT code, 2 runs (80 to 81 atoms): 119 to 162 s each on 8 vCPUs (AMD EPYC).", "r²SCAN relaxation (431 atoms): 20 s on one H100.", "PBEsol single point, with a search for lower electronic states, in the DFT code, 2 runs (431 to 432 atoms): 23 to 34 s each on one H100.", "RPBE single point, with a search for lower electronic states, in the DFT code, 2 runs (431 to 432 atoms): 31 to 35 s each on one H100.", "rev-vdW-DF2 single point, with a search for lower electronic states, in the DFT code, 2 runs (431 to 432 atoms): 26 to 34 s each on one H100."]}